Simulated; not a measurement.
{"reaction": "Sc(N(CH3)2)3 + SiH4 → Sc(N(CH3)2)2(SiH3) + HN(CH3)2", "what": "Silylation in the gas: the SiH3 of SiH4 takes the place of N(CH3)2 on Sc, and that leaves with its H.", "about": "One reaction of two uncharged molecules in the gas. The first is a precursor for atomic layer or chemical vapour deposition, a fragment of one or the product of its earlier exchanges, and the other a co-reactant, etchant, by-product or radical that it may meet. Such reactions run where doses overlap, and are only analogues of those on a surface. The reaction was listed by rule, so the same pair may react faster in another way, and its molecules may never have been made. Each is taken as a monomer, though some, such as BH3 and many of Al's, dimerise. Formulas show which atoms are joined, and no multiple bonds.", "method": {"program": "PySCF 2.15.1, in Gaussian basis sets with density fitting. Elements beyond Kr have scalar-relativistic core potentials, and lighter ones no relativity.", "search": "The learned potential OrbMol-v2 searched each molecule's shapes, conformers and spins. It sought the path from random guesses with the bonds half made, and by drawing the free molecules together, and followed each saddle down on both sides. Isomers of one complex are taken to interconvert freely.", "structures": "The lowest few forms of each molecule and the lowest path's saddles were relaxed in ωB97X-D3(BJ), in def2-TZVP with def2-SVP on C and H. So were that path's intermediates, and the reactants' complex and the deepest one where the potential binds them by over 34 kJ/mol, in one whole spin. That functional also gave the harmonic vibrations (by finite differences), the dipoles, the Mayer bond orders and the Hirshfeld charges, whose free atoms are spherical, spin-restricted Hartree–Fock ones.", "energies": "Single points on those structures in def2-TZVPD, with no counterpoise correction. ωB97M-V is the main method, and each molecule has the spin that is lowest in it. Open shells are unrestricted, and so is a singlet saddle, pair's complex or molecule with a partly filled d shell, where ωB97X-D3(BJ) finds that lower. Those states were tested for stability only in that functional, from which the others start. The d⁰ molecules of Cr, Ru and Os were tested too, unless a doubt says otherwise, but are taken as open shells only where all four functionals prefer that by 8 kJ/mol or more, since exact exchange favours it. Other singlet molecules are restricted and untested. r²SCAN has no exact exchange, and usually puts barriers too low. Spin–orbit coupling is left out, but for the levels of free O, OH and halogen atoms, which are from separate first-order PBE0 runs in our DFT code.", "thermal_terms": "Ideal gases at 1 bar, of rigid rotors with unscaled harmonic vibrations, each in one conformer. The entropy of modes under about 100 cm⁻¹ is damped by Grimme's formula. All the methods share these terms.", "rates": "Transition-state theory from the free reactants over each saddle, with Eckart's tunnelling. That is in series with their meeting, as hard spheres 5 Å across, and with the products' parting, by detailed balance with such a meeting (or for a single product, with its falling apart at kT/h). They're forward rates, in the limit of high pressure, with any complex in a steady state. An error of 10 kJ/mol changes one eightfold at 300 °C. The shared entropies' error can be tenfold too, and isn't in the spread."}, "known_errors": ["Against measurements on small molecules, ωB97M-V missed three of our five marks. Its reaction enthalpies are off by 7 kJ/mol on average (8%) in 27 cases with no transition metal, which passed, and by 20 (24%) in 14 with one, which missed. Its 16 rates of abstraction are off threefold on average, which passed. Its 12 other rates are off twentyfold, and their changes between like cases by 106%, which missed. The worst are its only two of transition metals: Ti(NMe2)4 with NH3 is ten million times too slow, for no known reason, and Fe(CO)4 with H2, which changes spin, 20,000 times too fast. Its 20 activation energies are off by 7 kJ/mol (42%), which missed. In that order CCSD(T), which lacks that Ti case, is off by 6%, 16%, elevenfold, eightfold and 21%. Four more cases have no calculated rate. Nearly all the rates are of silanes and germanes, and none is of Mo, W, Ru, Rh or Ir, nor of an exchange between centres, a silylation, an addition to an oxo or a transfer of O.", "In 47 random cases with a rate, most of them small, a separate search from other random starts gave one over ten times higher in 1 (2%), by 300,000 times, and over ten times lower in 2.", "DFT refines only the potential's lowest saddle for a stage, unless that fails. "], "molecules": {"Sc(N(CH3)2)3": {"spin": "singlet", "reacting_bonds": ["Sc–N 2.00 Å, order 0.88"], "charges_e": ["Sc +0.68"], "dipole_D": 0.02, "symmetry_number": 6}, "SiH4": {"spin": "singlet", "reacting_bonds": ["H–Si 1.48 Å, order 0.96"], "dipole_D": 0.0, "symmetry_number": 12}, "Sc(N(CH3)2)2(SiH3)": {"spin": "singlet", "reacting_bonds": ["Sc–Si 2.76 Å, order 0.84"], "charges_e": ["Sc +0.63"], "dipole_D": 3.83, "symmetry_number": 2}, "HN(CH3)2": {"spin": "singlet", "reacting_bonds": ["H–N 1.01 Å, order 0.98"], "dipole_D": 1.07, "symmetry_number": 1}}, "of_which_zero_point_kJ_mol": 9.6, "reaction_entropy_at_298_K_J_mol_K": 43.9, "paths": [{"whole_spin": "singlet", "tries": 208, "path": "The lowest found. A lower one may exist.", "stages": [{"saddle_between": "the reactants' complex and the products' complex, by descents on the potential, whose saddle is like this one", "imaginary_mode_cm-1": "1275i", "enthalpy_over_the_free_reactants_at_298_K_kJ_mol": {"ωB97M-V": 51.1, "PW6B95-D3(BJ)": 41.6, "PBE0-D3(BJ)": 26.1, "r²SCAN-D4": 24.1, "range": "27.0 kJ/mol, 76% of their mean size", "signs": "agree"}, "of_which_zero_point_kJ_mol": -1.0, "entropy_at_298_K_J_mol_K": -125.5, "parting": ["Sc–N 2.10 Å, order 0.52", "H–Si 1.82 Å, order 0.50"], "forming": ["Sc–Si 2.83 Å, order 0.43", "H–N 1.43 Å, order 0.28"], "other_bonds_between_the_two": ["Sc–H 2.00 Å, order 0.20"], "charge_on_the_first_reactants_atoms_e": 0.04, "structure_Å": "Sc 0.00 0.00 0.00; C 2.92 -0.09 -0.22; H 3.61 0.68 0.18; H 3.52 -0.99 -0.46; H 2.53 0.31 -1.18; N 1.83 -0.37 0.69; C 2.29 -0.83 1.98; H 2.88 -1.77 1.90; H 2.94 -0.08 2.49; H 1.43 -1.04 2.65; C -1.81 -0.35 -2.42; H -1.91 0.21 -3.37; H -2.40 0.18 -1.65; H -2.27 -1.35 -2.56; N -0.42 -0.47 -2.00; C 0.44 -1.00 -3.04; H 0.44 -0.37 -3.95; H 1.48 -1.07 -2.67; H 0.12 -2.02 -3.33; C -1.19 0.56 2.55; H -1.20 -0.14 3.40; H -1.88 1.39 2.79; H -0.17 1.00 2.51; N -1.51 -0.08 1.29; C -2.83 -0.65 1.28; H -3.62 0.11 1.43; H -3.03 -1.15 0.32; H -2.96 -1.41 2.08; Si 0.18 2.59 -1.13; H -0.95 3.45 -1.57; H 0.29 2.79 0.36; H 1.44 3.13 -1.71; H -0.10 0.91 -1.78"}], "lowest_complexes_found": [{"what": "the products' complex", "enthalpy_over_the_free_reactants_at_298_K_kJ_mol": {"ωB97M-V": -40.6, "PW6B95-D3(BJ)": -40.6, "PBE0-D3(BJ)": -50.7, "r²SCAN-D4": -39.2, "range": "11.5 kJ/mol, 27% of their mean size", "signs": "agree"}, "entropy_at_298_K_J_mol_K": -120.6, "parting": ["Sc–N 2.28 Å, order 0.37", "H–Si 3.44 Å, order 0.00"], "forming": ["Sc–Si 2.77 Å, order 0.80", "H–N 1.02 Å, order 0.94"], "charge_on_the_first_reactants_atoms_e": 0.2}, {"what": "the reactants' complex", "enthalpy_over_the_free_reactants_at_298_K_kJ_mol": {"ωB97M-V": -31.2, "PW6B95-D3(BJ)": -35.3, "PBE0-D3(BJ)": -35.1, "r²SCAN-D4": -35.9, "range": "4.7 kJ/mol, 14% of their mean size", "signs": "agree"}, "entropy_at_298_K_J_mol_K": -136.1, "parting": ["Sc–N 2.04 Å, order 0.72", "H–Si 1.48 Å, order 0.95"], "forming": ["Sc–Si 2.98 Å, order 0.21", "H–N 2.67 Å, order 0.00"], "other_bonds_between_the_two": ["Sc–H 2.13 Å, order 0.20", "N–Si 2.66 Å, order 0.16"], "charge_on_the_first_reactants_atoms_e": -0.06}]}], "rates": {"°C": [100, 200, 300, 400], "log10_rate_constant_cm3_per_molecule_and_s": {"ωB97M-V": [-20.4, -18.5, -17.4, -16.6], "PW6B95-D3(BJ)": [-19.5, -17.5, -16.5, -15.8], "PBE0-D3(BJ)": [-18.3, -16.1, -15.2, -14.6], "r²SCAN-D4": [-20.0, -17.2, -15.5, -14.6], "range": [2.1, 2.4, 2.2, 2.0]}, "ωB97M-V_log10_chance_per_collision": [-11.1, -9.2, -8.1, -7.3], "ωB97M-V_limited_at_300_°C_by": "a saddle", "ωB97M-V_tunnelling_factor_at_the_highest_saddle": [1.0, 1.0, 1.0, 1.0]}, "run_times": ["search over shapes, conformers and spins, with the learned potential OrbMol-v2 (28 atoms): 89 s on 16 vCPUs (AMD EPYC).", "ωB97X-D3(BJ) relaxations and vibrations, and single points in four functionals, in PySCF (28 atoms): 1,574 s on 16 vCPUs (AMD EPYC).", "search over shapes, conformers and spins, with the learned potential OrbMol-v2, 3 runs (5 to 23 atoms): 13 to 71 s each on 4 vCPUs (AMD EPYC, Intel Xeon).", "ωB97X-D3(BJ) relaxations and vibrations, and single points in four functionals, in PySCF, 2 runs (5 to 10 atoms): 24 to 95 s each on 4 vCPUs (AMD EPYC).", "ωB97X-D3(BJ) relaxations and vibrations, and single points in four functionals, in PySCF, 2 runs (23 atoms): 1,708 to 1,771 s each on 8 vCPUs (AMD EPYC, Intel Xeon).", "search for a reaction's path, with the learned potential OrbMol-v2, 2 runs (33 atoms): 1,811 to 2,381 s each on 16 vCPUs (AMD EPYC).", "ωB97X-D3(BJ) saddle search and vibrations, and single points in four functionals, in PySCF (33 atoms): 4,237 s on 16 vCPUs (AMD EPYC).", "ωB97X-D3(BJ) relaxation of a complex, its vibrations, and single points in four functionals, in PySCF, 2 runs (33 atoms): 3,202 to 4,306 s each on 16 vCPUs (AMD EPYC)."]}